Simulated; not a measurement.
{"what": "One Ar atom of 15 eV hits bare MgO(100), along the normal, as an ion from a plasma would", "aimed_at": "a point 0.1 Å from the middle of the widest gap between the top atoms", "series": "Other records change one of the energy, the projectile, the angle, the aim and the surface.", "method": "Born–Oppenheimer dynamics on r²SCAN forces from plane-wave PAW DFT in VASP, at a cutoff of 400 eV, with the PAW files Mg_pv, O_GW_new and Ar_GW, the Γ point, Gaussian smearing of 0.08 eV and no dipole correction. Our script moved the atoms by velocity Verlet, with a varying time step. The slab was relaxed in r²SCAN, to forces of 0.03 eV/Å, and starts at rest, with no thermal or zero-point motion. The Ar arrives as a neutral atom with 15 eV far from the surface, and stands for an ion that has been neutralised on its way in. The atoms at the slab's back are on weak springs, with friction and a mass of at least 16 daltons, so that they take up the shock as a deep solid would. Atoms over 4.7 Å to the side of the first contact have a weaker friction, which takes up what would have spread sideways, unless the projectile has touched them or they're off their sites. Spin-polarised states are tried as atoms come loose. They're also tried every 70 steps while a bond is broken. If a trial's state is lower, and the atom or group that gains the moment is loose, that gets the difference back as motion, having been pulled back by too high a state. Otherwise the difference is lost. Whatever comes clear of the slab is taken out of the cell, and its energy is corrected for the rest of its way by calculating it and the slab apart. The run ends 60 fs after the last atom had 1 eV or was on its way out, or at a limit of time or steps. It goes on for up to 510 fs after the hardest collision while a halogen, or a projectile heavier than He, is driven in and most of the energy is potential, since it may then rebound. If a bond has changed, an atom other than H is over 2 Å from its place, or the slab has gained or lost an atom, it's then relaxed with its back held, which is a sudden quench.", "surface": "The slab was cut from the bulk crystal, with 3 planes, of which the lowest is held. Its back is bare and relaxed. For this impact it was thickened by 6.2 Å of its crystal. The cell is Mg₉₆O₉₆, over 141 Å², and 10.5 Å thick. Here only 32 atoms count as its back, and the rest are free.", "known_errors": "This is one trajectory, and no yield or mean. The first collision changes smoothly with the aim and the energy, but what leaves and what damage stays can change wholly with a shift of a few tenths of an Å, as a real surface's vibrations would bring. The surface is undamaged, where one under a plasma is soon disordered. The electrons stay in their ground state, so an ion's neutralisation energy and any heating of the electrons are left out. The usual cells' sizes and frictions were tested with the learned potential NEP89 and a ZBL repulsion, on 780 impacts of Ar at 25 to 75 eV on 13 surfaces, against cells of about 800 to 1,500 atoms, which for the amorphous ones were wider but no deeper. The projectile's fate was the same in 97%, and the energy that it kept differed by a mean 0.4% of the impact's. Where either cell lost an atom off its top, both lost as many in about 70%. The counts of broken bonds differed by 28% of their mean. This sort of impact hasn't been checked against measurements.", "doubts": ["Some of these results are doubtful; see the notes after them."], "depths": "Depths count down from the host's top, which is the highest atom of its own elements in the slab at rest, outside any loose molecule, and are negative above that. Bonds are judged by distance.", "first_atoms_near_the_line_of_flight_in_r²SCAN": [{"atom": "O", "depth_Å": 0.0, "off_the_line_by_Å": 1.4, "bonded_to": "5 Mg", "its_shortest_bond_Å": 2.08, "Bader_charge_e": -1.73}, {"atom": "Mg", "depth_Å": 0.04, "off_the_line_by_Å": 1.45, "bonded_to": "5 O", "its_shortest_bond_Å": 2.06, "Bader_charge_e": 1.73}, {"atom": "O", "depth_Å": 0.0, "off_the_line_by_Å": 1.57, "bonded_to": "5 Mg", "its_shortest_bond_Å": 2.08, "Bader_charge_e": -1.73}, {"atom": "Mg", "depth_Å": 0.04, "off_the_line_by_Å": 1.52, "bonded_to": "5 O", "its_shortest_bond_Å": 2.06, "Bader_charge_e": 1.73}], "outcome_in_r²SCAN": "The Ar is reflected, and keeps 5.04 eV (33.6% of its energy). Nothing else leaves within 230 fs. No bond is left broken or new.", "the_trajectory_in_r²SCAN": {"fs": 230, "steps": 89, "the_projectile's_greatest_depth_Å": -0.73, "its_closest_approaches_Å": {"Mg": 1.9, "O": 2.01}, "what_came_clear": [{"what": "Ar", "through": "the top", "clear_after_fs": 170, "kinetic_energy_far_away_eV": 5.04, "degrees_from_the_normal": 2, "turned_by_degrees": 178, "cost_of_the_rest_of_its_way_when_taken_out_eV": 0.02}], "greatest_kinetic_energy_of_one_of_the_slab's_atoms_eV": {"Mg": {"in_the_trajectory": 1.72, "from_a_head-on_collision_of_two_free_atoms": 14.11}, "O": {"in_the_trajectory": 1.52, "from_a_head-on_collision_of_two_free_atoms": 12.25}}, "where_the_energy_is_at_the_end_eV": {"the_motion_of_all_that_left": 5.04, "the_motion_of_all_that_stayed": 4.11, "potential_energy": 4.17, "taken_up_by_friction": 2.21, "lost_by_the_total's_error": -0.53}, "some_steps": {"columns": ["fs", "the projectile's depth, Å", "its kinetic energy, eV", "its nearest atom, Å", "the slab's kinetic energy, eV", "the potential energy, eV"], "rows": [[1.3, -3.79, 15.05, "O 4.04", 0.0, -0.05], [8.9, -3.14, 15.06, "O 3.44", 0.0, -0.04], [16.6, -2.49, 14.82, "O 2.86", 0.0, 0.21], [24.4, -1.84, 13.18, "O 2.34", 0.06, 1.81], [33.3, -1.21, 6.75, "Mg 1.96", 1.3, 7.05], [35.6, -1.09, 4.79, "Mg 1.92", 2.19, 8.15], [74.0, -0.8, 0.17, "O 2.48", 2.75, 12.25], [107.0, -1.45, 2.14, "O 2.44", 6.08, 6.81], [125.0, -2.16, 4.3, "O 2.59", 6.86, 3.66], [138.7, -2.82, 5.06, "Mg 3.04", 4.09, 5.53], [151.8, -3.47, 5.1, "Mg 3.63", 4.18, 5.23], [164.9, -4.11, 5.07, "Mg 4.28", 4.5, 4.78], [206.1, null, null, null, 3.92, 4.77]]}}, "the_hardest_collision": {"about": "The step with the greatest force on the projectile, before anything had left. Its potential energy counts from the slab at rest and the projectile far away, and is a single point in each method on r²SCAN's structures.", "fs": 35.6, "depth_Å": -1.09, "nearest_atom": "Mg", "distance_Å": 1.92, "r²SCAN_force_eV_per_Å": 16.9, "the_projectile's_kinetic_energy_eV": 4.79, "potential_energy_eV": {"r²SCAN": 8.15, "r²SCAN+rVV10": 7.97, "PBEsol": 7.69, "RPBE": 8.89}, "the_methods'_spread": "1.20 eV, which is 8% of the impact's energy"}, "starting_structure": {"about": "36 atoms at and beneath the first contact, relaxed in r²SCAN. All places are in Cartesian Å, with x and y from the aim, and z from the host's top. The line of flight crosses x = y = 0 at z = -0.04.", "cell": [[11.866, 0.0, 0.0], [0.0, 11.866, 0.0], [0.0, 0.0, 24.5]], "r²SCAN_gap_on_these_k-points_eV": 4.3, "atoms": ["O 1.40 -0.03 0.00", "O -1.57 -0.03 0.00", "O 1.40 2.94 0.00", "O 1.40 -2.99 0.00", "O -1.57 2.94 0.00", "O -1.57 -2.99 0.00", "O 4.37 -0.03 0.00", "O -4.53 -0.03 0.00", "Mg -0.09 1.45 -0.04", "Mg -0.09 -1.52 -0.04", "Mg 2.87 1.45 -0.04", "Mg 2.87 -1.52 -0.04", "Mg -3.06 1.45 -0.04", "Mg -3.06 -1.52 -0.04", "Mg -0.09 4.42 -0.04", "Mg -0.09 -4.48 -0.04", "Mg 1.39 -0.03 -2.10", "Mg -1.57 -0.03 -2.10", "Mg 1.39 2.93 -2.10", "Mg 1.39 -3.00 -2.10", "Mg -1.57 2.93 -2.10", "Mg -1.57 -3.00 -2.10", "Mg 4.36 -0.03 -2.10", "Mg -4.54 -0.03 -2.10", "O -0.09 1.45 -2.11", "O -0.09 -1.51 -2.11", "O 2.88 1.45 -2.11", "O 2.88 -1.51 -2.11", "O -3.05 1.45 -2.11", "O -3.05 -1.51 -2.11", "O -0.09 4.42 -2.11", "O -0.09 -4.48 -2.11", "O 1.40 -0.03 -4.19", "Mg -0.09 1.45 -4.20", "Mg -0.09 -1.51 -4.20", "O -1.57 -0.03 -4.19"]}, "notes_on_the_results": {"doubts": ["The total energy rose by up to 0.57 eV (4% of the impact's energy)."]}, "run_times": ["r²SCAN relaxation in VASP (192 atoms): 1,976 s on 32 vCPUs (AMD EPYC).", "single points of a free atom or molecule in VASP, in several spin states (r²SCAN) (1 atoms): 32 s on 16 vCPUs (AMD EPYC).", "a leg of a r²SCAN trajectory in VASP, 2 runs (193 atoms): 2,796 to 7,818 s each on 32 vCPUs (AMD EPYC, Intel Xeon).", "single points in VASP (r²SCAN, r²SCAN+rVV10, PBEsol, RPBE), 2 runs (192 to 193 atoms): 677 to 692 s each on 32 vCPUs (AMD EPYC).", "single points of a free atom or molecule in VASP, in several spin states (r²SCAN, r²SCAN+rVV10, PBEsol, RPBE) (1 atoms): 54 s on 16 vCPUs (AMD EPYC).", "r²SCAN single point in VASP, with Bader's charges by critic2 (192 atoms): 339 s on 32 vCPUs (AMD EPYC)."]}